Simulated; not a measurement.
{"property": "how strain changes a point defect's energies", "host": "bixbyite In2O3", "formula": "In2O3", "defect": "W on a site of In", "symbol": "W_In", "method": "Plane-wave PAW DFT, in a supercell of 160 sites with one k-point away from Γ, Gaussian smearing of 0.01 eV and no symmetry, at 0 K and without vibrations, dispersion or spin–orbit coupling. Each charge starts from its own lowest site, structure and spin, which a search of many sites, rebonded shapes and random moves had found in r²SCAN and HSE06, without strain and with an older build. HSE06 relaxed the atoms to 0.005 eV/Å without strain, and to 0.01 at each strain of the series. DD-r²SCAN and r²SCAN each moved the atoms again, without strain. Each method has its own lattice and elastic constants, and its cutoff's middle is 510 eV in HSE06, 570 eV in DD-r²SCAN and 570 eV in r²SCAN. DD-r²SCAN is a dielectric-dependent global hybrid on r²SCAN, whose 23.2% of exact exchange is the inverse of r²SCAN's optical permittivity. Each relaxed cell was searched for lower electronic states. A strained one starts from the unstrained structure and magnetic order, so another form may come lower under strain. Dipoles come from the stress less the perfect supercell's, averaged over the defect's own symmetry. Charged formation energies have Kumagai and Oba's correction, with r²SCAN's static permittivity and its slope in the strain. Their dipoles take the band edge's own slope, in place of the program's estimated offset.", "known_error": "Against measurements, and as a share of their mean size, HSE06 missed the volumes of 12 dopants in Si, Ge, GaAs and diamond by 20% on average, the pressure shifts of 16 levels in Si, Ge, GaAs and InP by 19%, and the traceless dipoles of 6 defects in Si and diamond by 26%, with every clear sign right. Most of those levels' shifts are largely the band's own. No other host was checked, and so no oxide or nitride.", "definitions": "Strain and stress are positive in tension. The conventional cell's a lies along x and its b in the plane of x and y, and tensors are listed as xx, yy, zz, yz, xz and xy. The elastic dipole is minus the formation energy's slope in the strain, with the atoms' chemical potentials fixed. The relaxation volume is that energy's slope in the pressure, where 1 Å³ is 6.24 meV/GPa. It's the crystal's change of volume at a fixed number of sites. An atom's listed neighbours are only its nearest, and may leave out bonds that are over about a tenth longer. A charged defect's values depend on where its electrons go, and have the Fermi level tied to the valence band's top unless they name the conduction band. Where a strain splits either edge, dipoles and slopes take its mean, while the series takes the highest valence state and the lowest conduction one. Under biaxial strain the crystal is a film on the named plane with a free face, and under uniaxial stress a bar along the named direction with free sides, both by linear elasticity. Planes or directions that are alike in HSE06 are listed apart where another method tells them apart. They may be alike only by chance. Otherwise that method's state has less symmetry, or a slight distortion was averaged away in HSE06, and then which of them is singled out is arbitrary. Slopes are for the printed orientation under each equivalent plane or direction. The series takes at each sign the one that lowers the energy most, as if the defect could turn. The values hold only for the printed form and its copies under the host's symmetry. Any form on an unlike site or along an unlike bond wasn't strained, though it can lie close in energy and have slopes of the other sign.", "notes": ["In HSE06 the correction for the charge's images gives +3 Å³ of the relaxation volume of the charge +3, which is less sure for that."], "host_crystal": {"space_group": "Ia-3", "a_b_c_Å": {"HSE06": [10.139, 10.139, 10.139], "DD-r²SCAN": [10.079, 10.079, 10.079], "r²SCAN": [10.157, 10.157, 10.157]}, "volume_per_atom_Å3": {"HSE06": 13.03, "DD-r²SCAN": 12.8, "r²SCAN": 13.1}, "bulk_modulus_GPa": {"HSE06": 171, "DD-r²SCAN": 186, "r²SCAN": 169}, "elastic_constants_in_HSE06_GPa": {"C11": 260, "C12": 127, "C44": 67}, "band_gap_eV": {"HSE06": 2.64, "DD-r²SCAN": 3.67, "r²SCAN": 1.67}, "gap_under_pressure_meV_per_GPa": {"HSE06": 37.1, "DD-r²SCAN": 35.6, "r²SCAN": 33.7}, "dipole_to_add_per_unit_charge_for_the_conduction_band_in_HSE06_eV": [6.3, 6.3, 6.3, 0.0, 0.0, 0.0]}, "states": [{"charge": 3, "net_spin_μB": 0, "structure_in_HSE06": {"point_group_within_0.1_Å": "2", "in_words": "One W has 4 O at 1.85 to 1.86 Å and 2 O at 2.12 Å, and lies on a site of In, which in the perfect crystal has 6 neighbours at a mean 2.19 Å. The host's other largest moves are O by 0.37 Å and O by 0.37 Å.", "nearest_atoms_Å": ["W 0.00 0.00 0.00", "O 1.35 -0.95 0.84", "O 1.35 0.96 -0.84", "O -0.59 -1.34 -1.15", "O -0.59 1.34 1.15", "O -1.20 1.11 -1.34", "O -1.20 -1.11 1.34"]}, "Bader_charges_and_volumes_in_HSE06": "W +3.19 e and 9.1 Å³; the perfect host's In +1.97 e and 12.1 Å³; the perfect host's O -1.32 e and 13.6 Å³", "elastic_dipole_eV": {"HSE06": [0.7, 1.5, 1.5, -0.1, 0.0, 0.0], "DD-r²SCAN": [0.3, 1.4, 1.1, 0.0, 0.0, 0.0], "r²SCAN": [0.8, 1.8, 1.5, -0.2, 0.0, 0.0]}, "relaxation_volume_Å3": {"HSE06": 1.2, "DD-r²SCAN": 0.8, "r²SCAN": 1.3}, "relaxation_volume_with_the_Fermi_level_at_the_conduction_band_Å3": {"HSE06": 19.0, "DD-r²SCAN": 17.9, "r²SCAN": 17.5}, "slopes_of_the_formation_energy": {"meV_per_%_of_biaxial_strain": {"(0 0 1)": {"HSE06": -7, "DD-r²SCAN": -5, "r²SCAN": -11}, "(0 1 0)": {"HSE06": -7, "DD-r²SCAN": 0, "r²SCAN": -5}, "(1 0 0)": {"HSE06": -24, "DD-r²SCAN": -22, "r²SCAN": -26}}, "meV_per_%_of_strain_under_uniaxial_stress": {"[1 1 0], [1 -1 0], [1 0 -1], [1 0 1]": {"HSE06": -2, "DD-r²SCAN": -1, "r²SCAN": -3}, "[0 1 -1]": {"HSE06": -10, "DD-r²SCAN": -8, "r²SCAN": -11}, "[0 1 1]": {"HSE06": -7, "DD-r²SCAN": -8, "r²SCAN": -6}}}}], "agreement_of_the_methods": "Each of the defect's volumes and slopes has 3 methods. Of the 5 that aren't close to zero, they agree on every sign, and their range is a median 30% of the largest size.", "series_in_HSE06": {"hydrostatic_pressure": {"volume_change_%": [-1.5, 0.0, 1.5], "pressure_GPa": [2.66, 0.0, -2.47], "band_gap_eV": [2.734, 2.637, 2.543], "charge_+3": {"change_in_formation_energy_meV": [20, 0, -24], "the_same_at_the_conduction_band_meV": [309, 0, -307], "mean_distance_from_W_to_its_4_nearest_O_Å": [1.858, 1.858, 1.858]}}, "biaxial_strain_on_(0 0 1)_unless_another_is_named": {"strain_%": [-2.0, -1.0, 0.0, 1.0, 2.0], "stress_GPa": [-5.54, -2.7, 0.0, 2.56, 4.99], "volume_change_per_unit_strain": 1.02, "band_gap_eV": [2.72, 2.685, 2.637, 2.558, 2.467], "rise_of_the_valence_top_beyond_its_mean_slope_meV": [38, 15, 0, 13, 33], "charge_+3": {"plane": ["(0 0 1)", "(0 0 1)", null, "(1 0 0)", "(1 0 0)"], "change_in_formation_energy_meV": [111, 51, 0, 5, 15], "the_same_at_the_conduction_band_meV": [358, 193, 0, -234, -496], "mean_distance_from_W_to_its_4_nearest_O_Å": [1.853, 1.855, 1.858, 1.855, 1.852]}}, "uniaxial_stress_along_[1 1 0]_unless_another_is_named": {"strain_%": [-1.0, 0.0, 1.0], "stress_GPa": [-1.81, 0.0, 1.74], "volume_change_per_unit_strain": 0.35, "band_gap_eV": [2.654, 2.637, 2.612], "rise_of_the_valence_top_beyond_its_mean_slope_meV": [5, 0, 3], "charge_+3": {"direction": ["[1 1 0]", null, "[0 1 -1]"], "change_in_formation_energy_meV": [18, 0, -3], "the_same_at_the_conduction_band_meV": [67, 0, -79], "mean_distance_from_W_to_its_4_nearest_O_Å": [1.857, 1.858, 1.853]}}}, "run_times": ["HSE06 relaxation and search for lower states of the perfect supercell, in the DFT code (160 atoms): 33 s on one H200.", "HSE06 relaxation and search for lower states, in the DFT code (160 atoms): 42 s on one H200.", "HSE06 relaxations and searches for lower states under strain of the perfect supercell, in the DFT code (160 atoms): 53 s on one H100.", "HSE06 relaxations and searches for lower states under strain of the perfect supercell, in the DFT code, 4 runs (160 atoms): 51 to 116 s each on one H200.", "HSE06 relaxations and searches for lower states under strain, in the DFT code (160 atoms): 201 s on one H200.", "DD-r²SCAN relaxation and search for lower states of the perfect supercell, in the DFT code (160 atoms): 50 s on one H100.", "DD-r²SCAN relaxation and search for lower states, in the DFT code (160 atoms): 43 s on one H200.", "r²SCAN relaxation and search for lower states of the perfect supercell, in the DFT code (160 atoms): 91 s on 16 vCPUs (AMD EPYC).", "r²SCAN relaxation and search for lower states, in the DFT code (160 atoms): 150 s on 16 vCPUs (Intel Xeon)."]}